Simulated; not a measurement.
{"property": "how strain changes a point defect's energies", "host": "α-quartz", "formula": "SiO2", "defect": "Tc on a site of Si", "symbol": "Tc_Si", "method": "Plane-wave PAW DFT, in a supercell of 144 sites with one k-point away from Γ, Gaussian smearing of 0.01 eV and no symmetry, at 0 K and without vibrations, dispersion or spin–orbit coupling. Each charge starts from its own lowest site, structure and spin, which a search of many sites, rebonded shapes and random moves had found in r²SCAN and HSE06, without strain. HSE06 relaxed the atoms to 0.005 eV/Å without strain, and to 0.01 at each strain of the series. DD-r²SCAN and r²SCAN each moved the atoms again, without strain. Each method has its own lattice and elastic constants, and its cutoff's middle is 510 eV in HSE06, 570 eV in DD-r²SCAN and 570 eV in r²SCAN. DD-r²SCAN is a dielectric-dependent global hybrid on r²SCAN, whose 41.7% of exact exchange is the inverse of r²SCAN's optical permittivity. G₀W₀ gives only the slope of the host's gap, on r²SCAN's orbitals and lattice and among 4×4×2 k-points, and warned that its gap or screening isn't converged. Each relaxed cell was searched for lower electronic states, with an open shell's net spin held. A strained one starts from the unstrained structure and magnetic order, so another form may come lower under strain. Dipoles come from the stress less the perfect supercell's, averaged over the defect's own symmetry. Charged formation energies have Kumagai and Oba's correction, with r²SCAN's static permittivity and its slope in the strain. Their dipoles take the band edge's own slope, in place of the program's estimated offset.", "known_error": "Against measurements, and as a share of their mean size, HSE06 missed the volumes of 12 dopants in Si, Ge, GaAs and diamond by 20% on average, the pressure shifts of 16 levels in Si, Ge, GaAs and InP by 19%, and the traceless dipoles of 6 defects in Si and diamond by 26%, with every clear sign right. Most of those levels' shifts are largely the band's own. No other host was checked, and so no oxide or nitride.", "definitions": "Strain and stress are positive in tension. The conventional cell's a lies along x and its b in the plane of x and y, and tensors are listed as xx, yy, zz, yz, xz and xy. The elastic dipole is minus the formation energy's slope in the strain, with the atoms' chemical potentials fixed. The relaxation volume is that energy's slope in the pressure, where 1 Å³ is 6.24 meV/GPa. It's the crystal's change of volume at a fixed number of sites. An atom's listed neighbours are only its nearest, and may leave out bonds that are over about a tenth longer. A charged defect's values depend on where its electrons go, and have the Fermi level tied to the valence band's top unless they name the conduction band. Where a strain splits either edge, dipoles and slopes take its mean, while the series takes the highest valence state and the lowest conduction one. Under biaxial strain the crystal is a film on the named plane with a free face, and under uniaxial stress a bar along the named direction with free sides, both by linear elasticity. Slopes are for the printed orientation under each equivalent plane or direction. The series takes at each sign the one that lowers the energy most, as if the defect could turn. Each charge is oriented and turned by itself, so the difference of two charges' printed slopes needn't be a level's. The values hold only for the printed form and its copies under the host's symmetry. Any form on an unlike site or along an unlike bond wasn't strained, though it can lie close in energy and have slopes of the other sign.", "notes": ["In this host relaxation volumes, and the slopes that follow from them, can depend on the supercell's size. In r²SCAN a larger supercell changed 5 of 14 tested states' relaxation volumes in this host by 12 to 26%.", "A charged state's volume from the pressure series' energies is rough in this host. A level that involves a strongly relaxed state can depend on the cell. ", "At the charge 0: Another spin lay close in the search, so the spin is uncertain.", "By the search it can also take the charge -3, -2 and +2, at which it wasn't strained.", "All the methods share a supercell and k-point that needn't have the host's symmetry. Where an unpaired electron has nearly equal orbitals to choose from, that can pick one or turn the dipole."], "host_crystal": {"space_group": "P3_221", "a_b_c_Å": {"HSE06": [4.982, 4.982, 5.467], "DD-r²SCAN": [4.904, 4.904, 5.392], "r²SCAN": [4.919, 4.919, 5.416]}, "volume_per_atom_Å3": {"HSE06": 13.06, "DD-r²SCAN": 12.48, "r²SCAN": 12.61}, "bulk_modulus_GPa": {"HSE06": 32, "DD-r²SCAN": 36, "r²SCAN": 38}, "elastic_constants_in_HSE06_GPa": {"C11": 87, "C12": -3, "C13": 7, "C14": 20, "C24": -20, "C33": 94, "C44": 55, "C56": 20, "C66": 45}, "band_gap_eV": {"HSE06": 7.7, "DD-r²SCAN": 10.63, "r²SCAN": 6.61}, "gap_under_pressure_meV_per_GPa": {"HSE06": 105.0, "DD-r²SCAN": 129.0, "r²SCAN": 93.1, "G₀W₀": 77.2}, "dipole_to_add_per_unit_charge_for_the_conduction_band_in_HSE06_eV": [3.5, 3.5, 3.0, 0.0, 0.0, 0.0]}, "states": [{"charge": 1, "net_spin_μB": 2, "structure_in_HSE06": {"point_group_within_0.04_Å": "2", "in_words": "One Tc has 4 O at 1.80 Å, and lies on a site of Si, which in the perfect crystal has 4 neighbours at a mean 1.61 Å. The largest moments, in μB, are 1.35 on Tc, 0.15 on O, 0.15 on O and 0.13 on O.", "nearest_atoms_Å": ["Tc 0.00 0.00 0.00", "O -0.49 1.56 -0.74", "O 0.08 -1.27 -1.26", "O -1.12 -0.56 1.29", "O 1.61 0.37 0.72"]}, "Bader_charges_and_volumes_in_HSE06": "Tc +2.44 e and 12.4 Å³; the perfect host's O -1.68 e and 18.2 Å³; the perfect host's Si +3.35 e and 2.7 Å³", "elastic_dipole_eV": {"HSE06": [1.2, -0.3, 1.8, 0.3, -0.6, -1.3], "DD-r²SCAN": [1.1, -0.5, 1.9, 0.3, -0.5, -1.4], "r²SCAN": [1.3, -0.2, 2.6, 0.4, -0.6, -1.3]}, "relaxation_volume_Å3": {"HSE06": 4.1, "DD-r²SCAN": 3.3, "r²SCAN": 4.7}, "relaxation_volume_with_the_Fermi_level_at_the_conduction_band_Å3": {"HSE06": 21.0, "DD-r²SCAN": 24.0, "r²SCAN": 19.6}, "slopes_of_the_formation_energy": {"meV_per_%_of_biaxial_strain": {"(0 0 1)": {"HSE06": -6, "DD-r²SCAN": -2, "r²SCAN": -5}}, "meV_per_%_of_strain_under_uniaxial_stress": {"[1 0 0], [0 1 0]": {"HSE06": -10, "DD-r²SCAN": -9, "r²SCAN": -10}, "[1 1 0]": {"HSE06": 11, "DD-r²SCAN": 15, "r²SCAN": 13}}}}, {"charge": 0, "net_spin_μB": 1, "structure_in_HSE06": {"point_group_within_0.04_Å": "1", "in_words": "One Tc has 4 O at 1.85 to 1.87 Å, and lies on a site of Si, which in the perfect crystal has 4 neighbours at a mean 1.61 Å. The host's other largest moves are O by 0.43 Å, O by 0.42 Å and O by 0.34 Å. The largest moments, in μB, are 0.74 on Tc.", "nearest_atoms_Å": ["Tc 0.00 0.00 0.00", "O -0.23 1.58 -0.96", "O -0.02 -1.30 -1.32", "O -1.09 -0.64 1.35", "O 1.50 0.61 0.92", "O -0.72 2.82 -3.17"]}, "Bader_charges_and_volumes_in_HSE06": "Tc +2.09 e and 14.6 Å³", "elastic_dipole_eV": {"HSE06": [1.3, 1.4, 5.3, -0.2, 0.6, -0.1], "DD-r²SCAN": [1.8, 1.1, 5.2, -0.1, 0.4, -0.7], "r²SCAN": [1.7, 1.5, 5.8, -0.1, 0.4, -0.2]}, "relaxation_volume_Å3": {"HSE06": 12.6, "DD-r²SCAN": 11.2, "r²SCAN": 11.6}, "slopes_of_the_formation_energy": {"meV_per_%_of_biaxial_strain": {"(0 0 1)": {"HSE06": -20, "DD-r²SCAN": -21, "r²SCAN": -19}}, "meV_per_%_of_strain_under_uniaxial_stress": {"[1 0 0]": {"HSE06": -10, "DD-r²SCAN": -13, "r²SCAN": -9}, "[1 1 0]": {"HSE06": -7, "DD-r²SCAN": 2, "r²SCAN": -3}, "[0 1 0]": {"HSE06": -12, "DD-r²SCAN": -16, "r²SCAN": -11}}}}, {"charge": -1, "net_spin_μB": 4, "structure_in_HSE06": {"point_group_within_0.04_Å": "1", "in_words": "One Tc has 4 O at 1.94 to 1.97 Å, and lies on a site of Si, which in the perfect crystal has 4 neighbours at a mean 1.61 Å. One O lies between the sites, with 1 Si at 1.57 Å and 1 Tc at 1.94 Å. A site of O, which in the perfect crystal has 2 neighbours at a mean 1.61 Å, is empty, with 1 Tc at 1.58 Å and 1 Si at 1.91 Å from its middle. The host's other largest moves are O by 0.69 Å, O by 0.67 Å, O by 0.66 Å and O by 0.51 Å. The largest moments, in μB, are 3.28 on Tc, 0.14 on O, 0.14 on O and 0.14 on O.", "nearest_atoms_Å": ["O -0.71 0.44 -0.18", "Tc 0.57 -0.86 0.48", "Si -1.16 1.25 -1.45", "O 2.38 -1.22 1.09", "O 0.91 -1.79 -1.22", "O -0.40 -1.05 2.17", "O -2.03 0.31 -2.43"]}, "Bader_charges_and_volumes_in_HSE06": "Tc +1.86 e and 19.0 Å³; O -1.49 e and 17.5 Å³", "elastic_dipole_eV": {"HSE06": [8.6, 2.7, 8.7, 2.2, -3.7, -4.5], "DD-r²SCAN": [9.4, 3.9, 9.2, 2.0, -3.1, -3.7], "r²SCAN": [9.0, 4.3, 8.7, 1.7, -2.7, -3.1]}, "relaxation_volume_Å3": {"HSE06": 32.7, "DD-r²SCAN": 32.9, "r²SCAN": 30.3}, "relaxation_volume_with_the_Fermi_level_at_the_conduction_band_Å3": {"HSE06": 15.9, "DD-r²SCAN": 12.2, "r²SCAN": 15.4}, "slopes_of_the_formation_energy": {"meV_per_%_of_biaxial_strain": {"(0 0 1)": {"HSE06": -101, "DD-r²SCAN": -118, "r²SCAN": -113}}, "meV_per_%_of_strain_under_uniaxial_stress": {"[1 0 0]": {"HSE06": -71, "DD-r²SCAN": -74, "r²SCAN": -69}, "[1 1 0]": {"HSE06": -9, "DD-r²SCAN": -13, "r²SCAN": -13}, "[0 1 0]": {"HSE06": -65, "DD-r²SCAN": -65, "r²SCAN": -59}}}}], "levels": [{"transition": "(+1/0)", "above_the_valence_band_eV": {"HSE06": 3.38, "DD-r²SCAN": 4.95, "r²SCAN": 2.82}, "growth_of_its_distance_from_the_valence_band_meV_per_GPa": {"HSE06": 53, "DD-r²SCAN": 50, "r²SCAN": 43}, "growth_of_its_distance_from_the_conduction_band_meV_per_GPa": {"HSE06": 52, "DD-r²SCAN": 79, "r²SCAN": 50}}, {"transition": "(0/-1)", "above_the_valence_band_eV": {"HSE06": 4.84, "DD-r²SCAN": 6.05, "r²SCAN": 4.22}, "growth_of_its_distance_from_the_valence_band_meV_per_GPa": {"HSE06": 125, "DD-r²SCAN": 135, "r²SCAN": 117}, "growth_of_its_distance_from_the_conduction_band_meV_per_GPa": {"HSE06": -20, "DD-r²SCAN": -6, "r²SCAN": -24}}], "agreement_of_the_methods": "Each of the defect's volumes and slopes has 3 methods. Of the 18 that aren't close to zero, they agree on every sign, and their range is a median 18% of the largest size. They agree on the order of the charges' volumes.", "series_in_HSE06": {"hydrostatic_pressure": {"volume_change_%": [-1.5, 0.0, 1.5], "pressure_GPa": [0.52, 0.0, -0.45], "band_gap_eV": [7.754, 7.702, 7.649], "charge_+1": {"change_in_formation_energy_meV": [13, 0, -8], "the_same_at_the_conduction_band_meV": [65, 0, -61], "mean_distance_from_Tc_to_its_4_nearest_O_Å": [1.797, 1.798, 1.798]}, "charge_0": {"change_in_formation_energy_meV": [38, 0, -36], "mean_distance_from_Tc_to_its_4_nearest_O_Å": [1.857, 1.857, 1.858]}, "charge_-1": {"change_in_formation_energy_meV": [100, 0, -99], "mean_distance_from_Tc_to_its_4_nearest_O_Å": [1.953, 1.952, 1.951]}, "(+1/0)_above_the_valence_band_eV": [3.406, 3.381, 3.353], "(0/-1)_above_the_valence_band_eV": [4.905, 4.843, 4.781]}, "biaxial_strain_on_(0 0 1)": {"strain_%": [-2.0, -1.0, 0.0, 1.0, 2.0], "stress_GPa": [-1.82, -0.88, 0.0, 0.78, 1.53], "volume_change_per_unit_strain": 1.85, "band_gap_eV": [7.834, 7.768, 7.702, 7.633, 7.55], "rise_of_the_valence_top_beyond_its_mean_slope_meV": [-1, -1, 0, 4, 21], "charge_+1": {"change_in_formation_energy_meV": [11, 6, 0, -3, 8], "the_same_at_the_conduction_band_meV": [142, 71, 0, -72, -145], "mean_distance_from_Tc_to_its_4_nearest_O_Å": [1.797, 1.797, 1.798, 1.798, 1.798]}, "charge_0": {"change_in_formation_energy_meV": [42, 20, 0, -18, -33], "mean_distance_from_Tc_to_its_4_nearest_O_Å": [1.856, 1.857, 1.857, 1.858, 1.859]}, "charge_-1": {"change_in_formation_energy_meV": [215, 104, 0, -100, -207], "mean_distance_from_Tc_to_its_4_nearest_O_Å": [1.951, 1.952, 1.952, 1.953, 1.954]}, "(+1/0)_above_the_valence_band_eV": [3.412, 3.395, 3.381, 3.366, 3.34], "(0/-1)_above_the_valence_band_eV": [5.016, 4.927, 4.843, 4.761, 4.669]}, "uniaxial_stress_along_[1 0 0]_unless_another_is_named": {"strain_%": [-1.0, 0.0, 1.0], "stress_GPa": [-0.8, 0.0, 0.8], "volume_change_per_unit_strain": 0.89, "band_gap_eV": [7.733, 7.702, 7.657], "rise_of_the_valence_top_beyond_its_mean_slope_meV": [0, 0, 13], "charge_+1": {"direction": ["[1 1 0]", null, "[1 0 0]"], "change_in_formation_energy_meV": [-12, 0, 1], "the_same_at_the_conduction_band_meV": [19, 0, -44], "mean_distance_from_Tc_to_its_4_nearest_O_Å": [1.798, 1.798, 1.798]}, "charge_0": {"direction": ["[1 1 0]", null, "[0 1 0]"], "change_in_formation_energy_meV": [4, 0, -12], "mean_distance_from_Tc_to_its_4_nearest_O_Å": [1.858, 1.857, 1.859]}, "charge_-1": {"direction": ["[1 1 0]", null, "[1 0 0]"], "change_in_formation_energy_meV": [15, 0, -86], "mean_distance_from_Tc_to_its_4_nearest_O_Å": [1.952, 1.952, 1.953]}, "(+1/0)_above_the_valence_band_eV": [3.397, 3.381, 3.367], "(0/-1)_above_the_valence_band_eV": [4.854, 4.843, 4.77]}}, "run_times": ["HSE06 relaxation and search for lower states of the perfect supercell, in the DFT code (144 atoms): 24 s on one H200.", "HSE06 relaxation and search for lower states, in the DFT code, 3 runs (144 atoms): 26 to 38 s each on one H100.", "HSE06 relaxations and searches for lower states under strain of the perfect supercell, in the DFT code, 2 runs (144 atoms): 36 to 37 s each on one H100.", "HSE06 relaxations and searches for lower states under strain of the perfect supercell, in the DFT code, 3 runs (144 atoms): 38 to 68 s each on one H200.", "HSE06 relaxations and searches for lower states under strain, in the DFT code, 3 runs (144 atoms): 156 to 384 s each on one H100.", "DD-r²SCAN relaxation and search for lower states of the perfect supercell, in the DFT code (144 atoms): 47 s on one H200.", "DD-r²SCAN relaxation and search for lower states, in the DFT code, 3 runs (144 atoms): 47 to 105 s each on one H100.", "r²SCAN relaxation and search for lower states of the perfect supercell, in the DFT code (144 atoms): 97 s on 8 vCPUs (AMD EPYC).", "r²SCAN relaxation and search for lower states, in the DFT code, 3 runs (144 atoms): 182 to 418 s each on 8 vCPUs (AMD EPYC, Intel Xeon)."]}